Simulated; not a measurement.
{"material": "P-1 HfZrO₄(110) [baddeleyite (110)] on P2₁/c ZrO₂(110)", "family": "junctions of semiconductors and insulators", "design": {"substrate": "ZrO2", "film": "HfZrO4", "fit": 1}, "method": "One abrupt interface between two stoichiometric slabs in vacuum, at 0 K, with the film strained to the substrate. Indices are on the axes of each space group's standard setting. Each crystal was relaxed beforehand in r²SCAN+rVV10 in VASP. The learned potential PET-MAD ranked its faces and endings, and with D3 chose the arrangement, and but for magnetic metals and some other magnets set the film's thinning and inner displacements and each slab's far face, which DFT holds as they are. r²SCAN+rVV10 in our DFT code (PAW, 480 eV, dipole correction) relaxed up to 6 Å on each side of the interface, and the same atoms of each slab alone, for up to three pairs of endings. The values are those of the pair with the highest work of separation less the cost of its two cuts, which is the potential's less what the bare slabs gain in DFT. Band edges are those of the unstrained bulk crystals in HSE06, plus any spin–orbit shift from r²SCAN in VASP, lined up by the atoms' potentials in each slab's middle, and followed to the interface along any field there.", "check_against_measurements": {"summary": "The valence offsets were compared with published measurements on 103 pairs, whatever face was measured, and the conduction offsets on 40, many of them derived from measured gaps. They were 0.91 and 0.93 eV off (root mean square). Half of the valence offsets were within 0.38 eV, but 19 missed by over 1 eV, and the worst by 3.9 eV. Sorted afterwards, those with a face that is said to be made neutral by a partly filled plane, or with a warning of a field, did no better than predicting no change, and those with a gap of over 6 eV were about 1.2 eV off. The work and the dipole are unchecked. About a fifth of the library was added after this comparison: most of its magnets, ordered alloys and semimetals, every crystal of over 24 atoms, and those with Pr, Nd or a noble gas.", "properties": {"valence offset": {"bar": "missed, with a mean error in a change of 0.92 eV, against a bar of 0.35 and 1.76 for predicting no change", "least_change_taken_as_resolved": "0.95 eV"}, "conduction offset": {"bar": "missed, with a mean error in a change of 0.70 eV, against a bar of 0.35 and 1.42 for predicting no change", "least_change_taken_as_resolved": "0.95 eV"}}}, "warnings": ["HfZrO₄ is a small ordered cell, which stands for a crystal whose mixed atoms are usually disordered. Its gap and band edges may differ from a random one's by a few tenths of an eV.", "Nothing tests how far the two crystals would react in time, or whether this interface could be grown. Other faces, endings or oxygen contents can give very different values."], "substrate": {"formula": "ZrO2", "space_group": "P2_1/c", "lattice_lengths_A": [5.141, 5.22, 5.318], "face": "(110)", "cells_in_the_ending": 1, "outer_planes_before_relaxing": "ZrO₃, Zr at 0.5 Å, O at 0.8 Å, O at 1.5 Å", "on_the_relaxed_bare_face": "each element's outermost atom lies at a depth of 0.0 Å for O and 0.4 Å for Zr", "hse06_gap_eV": 5.2, "r2scan_rvv10_gap_without_spin_orbit_coupling_eV": 4.13, "spin_orbit_coupling_included": true, "bare_ionisation_energy_eV": 6.92, "bare_electron_affinity_eV": 1.71}, "film": {"formula": "HfZrO4", "space_group": "P-1", "lattice_lengths_A": [5.118, 5.194, 5.295], "face": "(110)", "cells_in_the_ending": 1, "outer_planes_before_relaxing": "ZrO₃, Hf at 0.5 Å, O at 0.8 Å, O at 1.5 Å", "on_the_relaxed_bare_face": "each element's outermost atom lies at a depth of 0.0 Å for O, 0.4 Å for Zr and 0.5 Å for Hf", "note": "The lattice lengths are the unstrained crystal's, and the bare levels the strained film's.", "hse06_gap_eV": 5.37, "r2scan_rvv10_gap_without_spin_orbit_coupling_eV": 4.29, "spin_orbit_coupling_included": true, "bare_ionisation_energy_eV": 6.95, "bare_electron_affinity_eV": 1.58}, "fit": "1 cell of HfZrO₄(110) on 1 of ZrO₂(110), with [001] along [001], in 38.7 Å² and 120 atoms; the film is strained by +0.6% and +0.4% in the plane and −0.2% along its normal", "values": {"valence_offset_eV": 0.01, "conduction_offset_eV": 0.18, "work_of_separation_J_per_m2": 3.47, "shortest_distance_across_A": 2.05, "interface_dipole_eV": 0.05, "alignment": "between types I and II, as the two valence edges are nearly level"}, "standard_errors": {}, "definitions": {"valence_offset_eV": "The film's valence edge less the substrate's.", "conduction_offset_eV": "The film's conduction edge less the substrate's.", "work_of_separation_J_per_m2": "The energy to part the interface into two relaxed slabs, with the film still strained.", "shortest_distance_across_A": "The shortest distance between an atom of the substrate and one of the film.", "interface_dipole_eV": "How far joining raises the film's levels against the substrate's, from where a common vacuum level puts them."}, "search": ["the learned potential PET-MAD, with D3's dispersion, relaxed 32 placings, and has a work of separation of 3.46 J/m² for this one", "ZrO₂ ends, before relaxing and in one cell of its face, in ZrO₃, Zr at 0.5 Å, O at 0.8 Å, O at 1.5 Å", "HfZrO₄ ends, before relaxing and in one cell of its face, in ZrO₃, Hf at 0.5 Å, O at 0.8 Å, O at 1.5 Å", "HfZrO₄'s indices are on its ordered cell's axes, and its (110) is the (110) face of its parent baddeleyite"], "other_endings": [], "bonding": "shortest distance across 2.05 Å (Hf–O, the film's atom first); contacts within 1.17 times their covalent radii and 0.7 Å of both atoms' shortest: Hf–O 2.6 per nm² at 2.05 Å, O–Zr 7.7 per nm² at 2.06–2.26 Å, Zr–O 5.2 per nm² at 2.15–2.26 Å", "structure": {"cell_A": [[5.318, 0.0, 0.0], [-0.831, 7.28, 0.0], [0.0, 0.0, 48.0]], "symbols": "O O O Zr Zr O O Zr Zr O O O O O O Zr Zr O O Zr Zr O O O O O O Zr Zr O O Zr Zr O O O O O O Zr Zr O O Zr Zr O O O O O O Zr Zr O O Zr Zr O O O O O O Zr Hf O O Hf Zr O O O O O O Zr Hf O O Hf Zr O O O O O O Zr Hf O O Hf Zr O O O O O O Zr Hf O O Hf Zr O O O O O O Zr Hf O O Hf Zr O O O", "substrate_atoms": 60, "positions_from_the_learned_potential_A": [[2.78, 4.17, 6.64], [0.26, 4.27, 6.69], [3.08, 7.17, 6.77], [1.43, 2.59, 7.01], [1.54, 5.93, 7.14], [1.3, 0.49, 6.97], [-0.24, 2.27, 8.13], [4.1, 4.09, 8.27], [4.94, 0.22, 8.42], [2.44, 2.71, 8.66], [0.06, 5.82, 8.73], [2.69, 5.72, 8.84], [3.74, 0.65, 10.19], [1.09, 0.74, 10.27], [4.1, 3.64, 10.36], [1.44, 6.25, 10.5], [2.37, 2.4, 10.71], [1.44, 4.22, 10.95], [-0.31, 5.97, 11.68], [4.96, 0.51, 11.98], [-0.3, 3.96, 12.18], [2.35, 6.59, 12.28], [0.93, 2.19, 12.39], [3.59, 2.24, 12.45], [3.73, 4.42, 13.84], [1.07, 4.47, 13.89], [4.96, 0.07, 14.0], [2.3, 2.69, 14.11], [2.35, 6.15, 14.3], [2.3, 0.69, 14.61], [0.53, 2.43, 15.31], [-0.36, 4.26, 15.62], [0.53, 0.43, 15.82], [3.18, 3.06, 15.92], [0.93, 5.93, 16.03], [3.59, 5.98, 16.08], [4.56, 0.88, 17.48], [1.9, 0.94, 17.53], [-0.36, 3.81, 17.64], [2.3, 6.44, 17.74], [3.19, 2.61, 17.94], [2.3, 4.44, 18.25], [0.53, 6.18, 18.95], [0.47, 0.72, 19.26], [0.53, 4.17, 19.45], [3.18, 6.81, 19.56], [1.75, 2.4, 19.66], [4.41, 2.45, 19.72], [4.56, 4.63, 21.12], [1.9, 4.68, 21.16], [0.47, 0.27, 21.27], [3.13, 2.91, 21.38], [3.19, 6.36, 21.57], [3.13, 0.91, 21.89], [1.35, 2.64, 22.57], [0.47, 4.47, 22.89], [1.36, 0.64, 23.09], [4.01, 3.27, 23.2], [1.75, 6.14, 23.3], [4.41, 6.21, 23.36], [1.77, 3.08, 41.36], [4.29, 2.99, 41.31], [1.48, 0.12, 41.24], [3.11, 4.69, 41.0], [3.02, 1.36, 40.85], [3.24, 6.79, 41.03], [-0.52, 5.0, 39.9], [0.45, 3.18, 39.75], [-0.39, 7.05, 39.62], [2.1, 4.57, 39.36], [4.5, 1.46, 39.29], [1.85, 1.56, 39.17], [0.8, 6.61, 37.83], [3.45, 6.53, 37.75], [0.45, 3.63, 37.68], [3.09, 1.02, 37.51], [2.16, 4.88, 37.32], [3.09, 3.07, 37.09], [4.84, 1.31, 36.36], [-0.42, 6.76, 36.06], [4.83, 3.31, 35.87], [2.17, 0.68, 35.74], [3.6, 5.1, 35.66], [0.94, 5.04, 35.6], [0.8, 2.86, 34.2], [3.45, 2.8, 34.15], [-0.43, 7.22, 34.06], [2.22, 4.59, 33.93], [2.16, 1.14, 33.75], [2.21, 6.59, 33.44], [4.0, 4.85, 32.74], [4.89, 3.02, 32.44], [3.99, 6.85, 32.25], [1.33, 4.22, 32.13], [3.59, 1.36, 32.04], [0.93, 1.3, 31.98], [-0.04, 6.4, 30.58], [2.61, 6.34, 30.53], [4.88, 3.48, 30.44], [2.21, 0.84, 30.32], [1.32, 4.68, 30.13], [2.2, 2.85, 29.83], [3.98, 1.1, 29.13], [4.05, 6.56, 28.82], [3.98, 3.11, 28.64], [1.31, 0.49, 28.52], [2.76, 4.9, 28.42], [0.09, 4.85, 28.37], [-0.06, 2.65, 26.97], [2.59, 2.6, 26.91], [4.04, 7.01, 26.82], [1.37, 4.39, 26.7], [1.3, 0.94, 26.51], [1.36, 6.4, 26.21], [3.13, 4.64, 25.51], [4.03, 2.82, 25.21], [3.13, 6.65, 25.02], [0.46, 4.02, 24.91], [2.74, 1.16, 24.8], [0.08, 1.11, 24.75]], "relaxed_positions_A": [[2.78, 4.17, 6.64], [0.26, 4.27, 6.69], [3.08, 7.17, 6.77], [1.43, 2.59, 7.01], [1.54, 5.93, 7.14], [1.3, 0.49, 6.97], [-0.24, 2.27, 8.13], [4.1, 4.09, 8.27], [4.94, 0.22, 8.42], [2.44, 2.71, 8.66], [0.06, 5.82, 8.73], [2.69, 5.72, 8.84], [3.74, 0.65, 10.19], [1.09, 0.74, 10.27], [4.1, 3.64, 10.36], [1.44, 6.25, 10.5], [2.37, 2.4, 10.71], [1.44, 4.22, 10.95], [-0.31, 5.97, 11.68], [4.96, 0.51, 11.98], [-0.3, 3.96, 12.18], [2.35, 6.59, 12.28], [0.93, 2.19, 12.39], [3.59, 2.24, 12.45], [3.73, 4.42, 13.84], [1.07, 4.47, 13.89], [4.96, 0.07, 14.0], [2.3, 2.69, 14.11], [2.35, 6.15, 14.3], [2.3, 0.69, 14.61], [0.53, 2.43, 15.31], [-0.36, 4.26, 15.62], [0.53, 0.43, 15.82], [3.18, 3.06, 15.92], [0.93, 5.93, 16.03], [3.59, 5.98, 16.08], [4.56, 0.88, 17.48], [1.9, 0.94, 17.53], [-0.36, 3.81, 17.64], [2.3, 6.44, 17.74], [3.19, 2.61, 17.94], [2.3, 4.44, 18.25], [0.52, 6.17, 18.94], [0.47, 0.72, 19.26], [0.53, 4.17, 19.45], [3.18, 6.81, 19.56], [1.76, 2.39, 19.66], [4.42, 2.45, 19.72], [4.56, 4.63, 21.11], [1.9, 4.69, 21.16], [0.48, 0.27, 21.27], [3.13, 2.91, 21.38], [3.18, 6.36, 21.57], [3.14, 0.91, 21.89], [1.35, 2.64, 22.57], [0.47, 4.47, 22.89], [1.36, 0.64, 23.08], [4.01, 3.27, 23.2], [1.76, 6.14, 23.3], [4.42, 6.2, 23.36], [1.77, 3.08, 41.36], [4.28, 2.99, 41.31], [1.48, 0.11, 41.24], [3.11, 4.68, 41.0], [3.01, 1.36, 40.85], [3.23, 6.79, 41.03], [-0.52, 5.0, 39.9], [0.44, 3.18, 39.75], [-0.39, 7.05, 39.61], [2.1, 4.57, 39.36], [4.49, 1.46, 39.29], [1.85, 1.56, 39.17], [0.79, 6.61, 37.82], [3.44, 6.53, 37.75], [0.45, 3.63, 37.67], [3.09, 1.02, 37.51], [2.15, 4.88, 37.32], [3.09, 3.07, 37.09], [4.84, 1.31, 36.36], [-0.42, 6.76, 36.05], [4.83, 3.31, 35.87], [2.17, 0.68, 35.74], [3.6, 5.1, 35.66], [0.94, 5.04, 35.6], [0.8, 2.86, 34.2], [3.45, 2.8, 34.14], [-0.43, 7.22, 34.06], [2.22, 4.58, 33.93], [2.16, 1.14, 33.75], [2.21, 6.59, 33.44], [4.0, 4.84, 32.74], [4.88, 3.02, 32.44], [3.99, 6.85, 32.25], [1.33, 4.21, 32.12], [3.59, 1.35, 32.04], [0.93, 1.3, 31.98], [-0.04, 6.39, 30.58], [2.61, 6.34, 30.53], [4.88, 3.48, 30.44], [2.21, 0.84, 30.31], [1.32, 4.68, 30.13], [2.2, 2.85, 29.82], [3.99, 1.1, 29.13], [4.04, 6.56, 28.82], [3.98, 3.11, 28.64], [1.31, 0.48, 28.51], [2.75, 4.9, 28.42], [0.09, 4.85, 28.36], [-0.06, 2.65, 26.97], [2.6, 2.59, 26.91], [4.03, 7.01, 26.82], [1.37, 4.39, 26.7], [1.3, 0.94, 26.51], [1.36, 6.39, 26.2], [3.14, 4.64, 25.51], [4.03, 2.82, 25.2], [3.13, 6.65, 25.02], [0.47, 4.01, 24.9], [2.73, 1.16, 24.8], [0.07, 1.11, 24.75]], "largest_force_eV_per_A": 0.018}, "run_times": ["structure search with the learned potential PET-MAD and D3 (120 atoms): 249 s on 16 vCPUs (Intel Xeon).", "r²SCAN+rVV10 potentials and edges of a bulk crystal in our DFT code, 2 runs (12 atoms): 6 s each on 16 vCPUs (AMD EPYC).", "HSE06 band edges of a bulk crystal in our DFT code, 2 runs (12 atoms): 7 to 9 s each on 16 vCPUs (AMD EPYC).", "r²SCAN+rVV10 relaxation of a slab in our DFT code, 3 runs (60 to 120 atoms): 32 to 229 s each on 16 vCPUs (AMD EPYC, Intel Xeon).", "r²SCAN+rVV10 single point of a slab in our DFT code, 3 runs (60 to 120 atoms): 27 to 227 s each on 16 vCPUs (AMD EPYC, Intel Xeon)."]}